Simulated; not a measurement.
{"property": "migration barrier, by several methods", "host": "Si", "host_structure": "diamond-cubic", "defect": "interstitial F", "charge": -1, "unpaired_electrons": 0, "definition": "The highest point of the lowest path that was found on which the guest can travel without end in at least one direction, counted from the defect's lowest form (a form is a relaxed local minimum), at a fixed charge and spin. As for diffusion in equilibrium, the path needn't pass through that form, though a guest that starts there has to get out of it first. The guest may take a host atom's site while that atom stays beside it (within 3.3 Å for the lowest form, unless the path has a lower one, and about 4.7 Å on the way, or 0.3 Å more in the larger cell). It leaves out the energy to form the defect, and any trapping at others. That path is r²SCAN's, for travel in all three dimensions. A rough first look in r²SCAN tried the charges +1 and −1. This one was taken as the lowest of those over part of the gap. It needn't be the stable one at a given Fermi level.", "in_every_method": "The structures are r²SCAN's, in fixed supercells on the host's r²SCAN lattice, and the other methods' values are at those. A method shares the doubts of those that it builds on. There is no zero-point, thermal or spin–orbit term, and the two functionals have no added dispersion term. The values are for supercells with no spin polarisation, and a state with opposite moments on two parts of the defect can be lower. A charged cell has a uniform background, and no correction, which would nearly cancel in a barrier.", "check_against_measurements": "The measured barriers were of guests and vacancies, mostly in silicon, all under 2.1 eV, and none of a halogen. RPA+ and CCSD(T) came no nearer than r²SCAN. The search can miss a lower form or path, which no later method would mend, and a measured barrier can include trapping or be along a harder direction.", "methods": [{"method": "r²SCAN", "program": "dft", "how": "Plane-wave PAW DFT, on the host's r²SCAN lattice, with the supercell fixed and all atoms free. Forms were relaxed from many starts and joined by climbing-image elastic bands, in r²SCAN at 420 eV, in 64 sites with 2×2×2 k-points. The search then went on from its low forms and hops in 216 sites with one mean-value k-point. In all it took 34 relaxations and 12 bands in r²SCAN. r²SCAN's barrier is from single points on the deciding structures, at 520 eV with 2×2×2 k-points. Those runs were made earlier, and aren't among the times below.", "known_error": "It missed 20 measured barriers in covalent semiconductors by 0.11 eV on average (at worst 0.75 too low).", "barrier_eV": 0.61}, {"method": "HSE06", "program": "dft", "how": "r²SCAN's value, plus the change from r²SCAN to HSE06 in self-consistent single points, in 64 sites at 520 eV with 2×2×2 k-points.", "known_error": "It missed 20 measured barriers in covalent semiconductors by 0.14 eV on average (at worst 0.76 too low).", "barrier_eV": 0.62}, {"method": "RPA+ on r²SCAN's orbitals", "program": "dft", "how": "r²SCAN's value, plus the change from r²SCAN to exact exchange with random-phase correlation and a local short-range correction, evaluated once on r²SCAN's orbitals. That is for the whole cell of 64 sites at 500 eV, without the cores' correlation, at the one k-point (½, ½, 0).", "known_error": "It missed 19 measured barriers in covalent semiconductors by 0.11 eV on average (at worst 0.78 too low). Another k-point moved its change by up to 0.24 eV in a test with a small gap, and by 0.03 or less in four others.", "barrier_eV": 0.64, "each_run_with_its_scf": ["6.2 minutes on 32 vCPUs, with 13 GiB", "5.7 minutes on 32 vCPUs, with 13 GiB"]}, {"method": "RPA+ on HSE06's orbitals", "program": "dft", "how": "HSE06's value, plus the change from HSE06 to exact exchange with random-phase correlation and a local short-range correction, evaluated once on HSE06's orbitals. That is for the whole cell of 64 sites at 500 eV, without the cores' correlation, at the one k-point (½, ½, 0).", "known_error": "It missed 20 measured barriers in covalent semiconductors by 0.11 eV on average (at worst 0.77 too low). Other k-points moved its change by up to 0.05 eV in five hops in Si and Ge.", "barrier_eV": 0.65, "each_run_with_its_scf": ["6.9 minutes on 32 vCPUs, with 18 GiB", "7.2 minutes on 32 vCPUs, with 18 GiB"]}, {"method": "CCSD(T) embedded in RPA+", "program": "dft", "how": "The value in RPA+ on HSE06's orbitals, plus the change when coupled cluster with singles, doubles and perturbative triples replaces it for 52 electrons on and around 1 F and 7 Si, in the same cell and at the same k-point. It keeps about 8 to 11 virtual natural orbitals for each occupied one, with an MP2 correction for more. The rest of the crystal stays in RPA+.", "known_error": "It missed 20 measured barriers in covalent semiconductors by 0.11 eV on average (at worst 0.73 too low). A larger region or more virtual orbitals moved it by up to 0.03 eV in five simple closed-shell hops.", "barrier_eV": 0.65, "each_run_with_its_scf_and_rpa": ["34.7 minutes on 32 vCPUs, with 38 GiB", "24.1 minutes on 32 vCPUs, with 38 GiB"]}], "warnings_in_those_runs": {"correlation_precision": "With these settings, the correlated method runs partly below double precision."}, "structures": {"about": "r²SCAN's places in the smaller cell, in Å, of the atoms near the change, at the minimum and then at the saddle, where like atoms are paired by nearness. The saddle needn't lie beside the minimum, so the arrows needn't show a single hop, and an atom's periodic image may be nearer to the guest than the place that is shown. A star marks CCSD(T)'s region.", "unit_cell_ang": [[5.444, 0.0, 0.0], [0.0, 5.444, 0.0], [0.0, 0.0, 5.444]], "supercell_ang": [[0.0, -10.888, 0.0], [-10.888, 0.0, 0.0], [0.0, 0.0, -10.888]], "atoms": ["F* 0.00 0.00 0.00 → 0.67 -0.67 -0.69", "Si* 1.34 1.36 -1.35 → 1.40 1.40 -1.41", "Si* -0.01 0.01 -2.76 → -0.05 0.05 -2.76", "Si* 2.75 0.01 -0.01 → 2.75 0.05 0.04", "Si* 1.34 -1.34 1.34 → 1.40 -1.40 1.39", "Si* -1.36 -1.34 -1.35 → -1.40 -1.40 -1.41", "Si* -0.01 -2.75 -0.01 → -0.05 -2.75 0.04", "Si* -1.36 1.36 1.35 → -1.34 1.34 1.33", "Si -0.01 0.01 2.75 → 0.02 -0.02 2.71", "Si -0.01 2.76 0.00 → 0.02 2.72 -0.03", "Si -2.76 0.01 0.00 → -2.72 -0.02 -0.03"]}, "run_times": ["r²SCAN single point, in the DFT code, 2 runs (65 atoms): 14 to 19 s each on 16 vCPUs (AMD EPYC, Intel Xeon).", "HSE06 single point, in the DFT code, 2 runs (65 atoms): 46 to 60 s each on 16 vCPUs (AMD EPYC).", "RPA+ single point on r²SCAN's orbitals, in the DFT code, 2 runs (65 atoms): 341 to 377 s each on 32 vCPUs (AMD EPYC).", "RPA+ single point on HSE06's orbitals, in the DFT code, 2 runs (65 atoms): 416 to 437 s each on 32 vCPUs (AMD EPYC).", "CCSD(T) within RPA+ single point on HSE06's orbitals, in the DFT code, 2 runs (65 atoms): 1,449 to 2,086 s each on 32 vCPUs (AMD EPYC)."]}